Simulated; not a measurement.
{"series": "Diffusion of Sn in place of Al, with one Al vacancy, along grain boundaries of IrAl (CsCl type)", "what_changes": "the boundary", "about": "These values are gathered from the members' own records, and the series may have further members that aren't given here. A pair of members is compared in the methods that have both. The methods disagree on it if two put it in opposite orders, each by more than any stated margin, and it's otherwise too close to tell if one is within that margin. Signs are counted likewise. A percentage is null where the mean size is within the margin. Agreement between methods doesn't show that they're right.", "quantities": [{"quantity": "migration barrier in the easiest direction, in eV", "methods_and_checks": ["r²SCAN forms and saddles in the DFT code, from a learned potential's search, with the other methods as single points on those structures, scaled to their own lattices. They're at 0 K, with one defect in a small periodic cell. Each migration barrier counts from the lowest state in its own cell, so a boundary that binds the mover can have a higher one than the crystal and still carry more. A migration barrier leaves out the cost of forming the defect. Antisites weren't sought beside a guest, while one of the host's own defects stands for any small group that was found with that atom less or more. Too few measurements could be compared to pass or fail our migration barriers in conducting compounds. The mean error of r²SCAN was 1.56 eV for 3 loosely measured activation energies of guests in films of TiN (205% of their size, with all of ours too high). Such measurements disagree widely, and a film may have open gaps between its grains."], "members": [{"member": "Σ3 (112)[1-10] symmetric tilt boundary", "r²SCAN": 3.05, "PBEsol": 2.96, "RPBE": 2.76}, {"member": "Σ5 (310)[001] symmetric tilt boundary", "r²SCAN": 2.18, "PBEsol": 2.06, "RPBE": 1.93}, {"member": "Σ3 (111)[1-10] symmetric tilt boundary", "r²SCAN": 1.86, "PBEsol": 1.82, "RPBE": 1.64}], "agreement": {"margin": 0.05, "all methods": {"on_each_member's_sign": {"agree": 3, "disagree": 0}, "on_each_pair's_order": {"agree": 3, "disagree": 0}}, "PBEsol against r²SCAN": {"on_each_member's_sign": {"agree": 3, "disagree": 0}, "on_each_pair's_order": {"agree": 3, "disagree": 0}, "mean_difference": -0.0833, "mean_absolute_difference_as_percent_of_the_mean_size": 3.5, "mean_absolute_difference_in_changes_between_members_as_percent_of_their_mean_size": 6.7}, "RPBE against r²SCAN": {"on_each_member's_sign": {"agree": 3, "disagree": 0}, "on_each_pair's_order": {"agree": 3, "disagree": 0}, "mean_difference": -0.253, "mean_absolute_difference_as_percent_of_the_mean_size": 10.7, "mean_absolute_difference_in_changes_between_members_as_percent_of_their_mean_size": 5.9}}}, {"quantity": "segregation energy of the lowest state, in eV (negative where it's bound)", "methods_and_checks": ["r²SCAN forms and saddles in the DFT code, from a learned potential's search, with the other methods as single points on those structures, scaled to their own lattices. They're at 0 K, with one defect in a small periodic cell. Each migration barrier counts from the lowest state in its own cell, so a boundary that binds the mover can have a higher one than the crystal and still carry more. A migration barrier leaves out the cost of forming the defect. Antisites weren't sought beside a guest, while one of the host's own defects stands for any small group that was found with that atom less or more. Too few measurements could be compared to pass or fail our migration barriers in conducting compounds. The mean error of r²SCAN was 1.56 eV for 3 loosely measured activation energies of guests in films of TiN (205% of their size, with all of ours too high). Such measurements disagree widely, and a film may have open gaps between its grains. "], "members": [{"member": "Σ3 (112)[1-10] symmetric tilt boundary", "r²SCAN": -0.95, "PBEsol": -0.92, "RPBE": -0.88}, {"member": "Σ5 (310)[001] symmetric tilt boundary"}, {"member": "Σ3 (111)[1-10] symmetric tilt boundary"}]}, {"quantity": "migration barrier in the easiest direction less the perfect crystal's, in eV", "methods_and_checks": ["r²SCAN forms and saddles in the DFT code, from a learned potential's search, with the other methods as single points on those structures, scaled to their own lattices. They're at 0 K, with one defect in a small periodic cell. Each migration barrier counts from the lowest state in its own cell, so a boundary that binds the mover can have a higher one than the crystal and still carry more. A migration barrier leaves out the cost of forming the defect. Antisites weren't sought beside a guest, while one of the host's own defects stands for any small group that was found with that atom less or more. Too few measurements could be compared to pass or fail our migration barriers in conducting compounds. The mean error of r²SCAN was 1.56 eV for 3 loosely measured activation energies of guests in films of TiN (205% of their size, with all of ours too high). Such measurements disagree widely, and a film may have open gaps between its grains."], "members": [{"member": "Σ3 (112)[1-10] symmetric tilt boundary", "r²SCAN": 0.52, "PBEsol": 0.5, "RPBE": 0.54}, {"member": "Σ5 (310)[001] symmetric tilt boundary", "r²SCAN": -0.36, "PBEsol": -0.4, "RPBE": -0.29}, {"member": "Σ3 (111)[1-10] symmetric tilt boundary"}]}, {"quantity": "activation energy of that mover's dilute flux in the easiest direction less the perfect crystal's, in eV (with the segregation energy counted)", "methods_and_checks": ["r²SCAN forms and saddles in the DFT code, from a learned potential's search, with the other methods as single points on those structures, scaled to their own lattices. They're at 0 K, with one defect in a small periodic cell. Each migration barrier counts from the lowest state in its own cell, so a boundary that binds the mover can have a higher one than the crystal and still carry more. A migration barrier leaves out the cost of forming the defect. Antisites weren't sought beside a guest, while one of the host's own defects stands for any small group that was found with that atom less or more. Too few measurements could be compared to pass or fail our migration barriers in conducting compounds. The mean error of r²SCAN was 1.56 eV for 3 loosely measured activation energies of guests in films of TiN (205% of their size, with all of ours too high). Such measurements disagree widely, and a film may have open gaps between its grains. "], "members": [{"member": "Σ3 (112)[1-10] symmetric tilt boundary", "r²SCAN": -0.44, "PBEsol": -0.42, "RPBE": -0.35}, {"member": "Σ5 (310)[001] symmetric tilt boundary"}, {"member": "Σ3 (111)[1-10] symmetric tilt boundary"}]}]}